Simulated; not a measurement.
{"reaction": "Ni(CH2CHCH2)Cp + HBr → Ni(CH2CHCH2)Br + CpH", "what": "Protolysis in the gas: the Br of HBr takes the place of Cp on Ni, and that leaves with its H.", "abbreviations": {"CpH": "cyclopentadiene, C5H6", "Cp": "cyclopentadienyl, C5H5", "CH2CHCH2": "allyl"}, "about": "One reaction of two uncharged molecules in the gas. The first is a precursor for atomic layer or chemical vapour deposition, a fragment of one or the product of its earlier exchanges, and the other a co-reactant, etchant, by-product or radical that it may meet. Such reactions run where doses overlap, and are only analogues of those on a surface. The reaction was listed by rule, so the same pair may react faster in another way, and its molecules may never have been made. Each is taken as a monomer, though some, such as BH3 and many of Al's, dimerise. Formulas show which atoms are joined, and no multiple bonds.", "method": {"program": "PySCF 2.15.1, in Gaussian basis sets with density fitting. Elements beyond Kr have scalar-relativistic core potentials, and lighter ones no relativity.", "search": "The learned potential OrbMol-v2 searched each molecule's shapes, conformers and spins. It sought the path from random guesses with the bonds half made, and by drawing the free molecules together, and followed each saddle down on both sides. Isomers of one complex are taken to interconvert freely.", "structures": "The lowest few forms of each molecule and the lowest path's saddles were relaxed in ωB97X-D3(BJ), in def2-TZVP with def2-SVP on C and H. So were that path's intermediates, and the reactants' complex and the deepest one where the potential binds them by over 34 kJ/mol, in one whole spin. That functional also gave the harmonic vibrations (by finite differences), the dipoles, the Mayer bond orders and the Hirshfeld charges, whose free atoms are spherical, spin-restricted Hartree–Fock ones.", "energies": "Single points on those structures in def2-TZVPD, with no counterpoise correction. ωB97M-V is the main method, and each molecule has the spin that is lowest in it. Open shells are unrestricted, and so is a singlet saddle, pair's complex or molecule with a partly filled d shell, where ωB97X-D3(BJ) finds that lower. Those states were tested for stability only in that functional, from which the others start. The d⁰ molecules of Cr, Ru and Os were tested too, unless a doubt says otherwise, but are taken as open shells only where all four functionals prefer that by 8 kJ/mol or more, since exact exchange favours it. Other singlet molecules are restricted and untested. r²SCAN has no exact exchange, and usually puts barriers too low. Spin–orbit coupling is left out, but for the levels of free O, OH and halogen atoms, which are from separate first-order PBE0 runs in our DFT code.", "CCSD(T)": "On restricted Hartree–Fock orbitals with a frozen core, in def2-TZVPP, plus MP2's change on going to def2-QZVPP. It isn't extrapolated to a complete basis. Transition metals' outer s and p shells, and the d shells of Ga to Br and In to I, are correlated in these valence bases with no counterpoise correction, which overbinds their saddles and complexes (by up to 26 kJ/mol, or 39%, in a few tests in MP2).", "thermal_terms": "Ideal gases at 1 bar, of rigid rotors with unscaled harmonic vibrations, each in one conformer. The entropy of modes under about 100 cm⁻¹ is damped by Grimme's formula. All the methods share these terms.", "rates": "Transition-state theory from the free reactants over each saddle, with Eckart's tunnelling. That is in series with their meeting, as hard spheres 5 Å across, and with the products' parting, by detailed balance with such a meeting (or for a single product, with its falling apart at kT/h). They're forward rates, in the limit of high pressure, with any complex in a steady state. An error of 10 kJ/mol changes one eightfold at 300 °C. The shared entropies' error can be tenfold too, and isn't in the spread."}, "known_errors": ["Against measurements on small molecules, ωB97M-V missed three of our five marks. Its reaction enthalpies are off by 7 kJ/mol on average (8%) in 27 cases with no transition metal, which passed, and by 20 (24%) in 14 with one, which missed. Its 16 rates of abstraction are off threefold on average, which passed. Its 12 other rates are off twentyfold, and their changes between like cases by 106%, which missed. The worst are its only two of transition metals: Ti(NMe2)4 with NH3 is ten million times too slow, for no known reason, and Fe(CO)4 with H2, which changes spin, 20,000 times too fast. Its 20 activation energies are off by 7 kJ/mol (42%), which missed. In that order CCSD(T), which lacks that Ti case, is off by 6%, 16%, elevenfold, eightfold and 21%. Four more cases have no calculated rate. Nearly all the rates are of silanes and germanes, and none is of Mo, W, Ru, Rh or Ir, nor of an exchange between centres, a silylation, an addition to an oxo or a transfer of O.", "In 47 random cases with a rate, most of them small, a separate search from other random starts gave one over ten times higher in 1 (2%), by 300,000 times, and over ten times lower in 2.", "DFT refines only the potential's lowest saddle for a stage, unless that fails. "], "molecules": {"Ni(CH2CHCH2)Cp": {"spin": "singlet", "reacting_bonds": ["Ni–C 2.08 Å, order 0.43; summed over that group's 5 donor atoms, 1.74"], "charges_e": ["Ni +0.10"], "dipole_D": 0.98, "symmetry_number": 1}, "HBr": {"spin": "singlet", "reacting_bonds": ["H–Br 1.42 Å, order 0.99"], "dipole_D": 0.95, "symmetry_number": 1}, "Ni(CH2CHCH2)Br": {"spin": "singlet", "other_spins_over_it_kJ_mol": {"triplet": {"ωB97M-V": 25.8, "PW6B95-D3(BJ)": 27.5, "PBE0-D3(BJ)": 22.7, "r²SCAN-D4": 54.8}}, "reacting_bonds": ["Ni–Br 2.21 Å, order 0.92"], "charges_e": ["Ni +0.14"], "dipole_D": 5.47, "symmetry_number": 1}, "CpH": {"spin": "singlet", "reacting_bonds": ["H–C 1.11 Å, order 0.92"], "dipole_D": 0.49, "symmetry_number": 2}}, "reaction_enthalpy_at_298_K_kJ_mol": {"ωB97M-V": 30.3, "PW6B95-D3(BJ)": 32.2, "PBE0-D3(BJ)": 28.2, "r²SCAN-D4": 43.9, "CCSD(T)": 50.1, "range": "21.9 kJ/mol, 59% of their mean size", "signs": "agree"}, "of_which_zero_point_kJ_mol": 9.1, "reaction_entropy_at_298_K_J_mol_K": 43.7, "ωB97M-V_reaction_free_energy_at_1_bar_kJ_mol": {"100 °C": 14.0, "200 °C": 9.8, "300 °C": 5.9, "400 °C": 2.1}, "paths": [{"whole_spin": "singlet", "tries": 176, "path": "The lowest found. A lower one may exist.", "stages": [{"saddle_between": "the reactants' complex and the products' complex, by descents on the potential, whose saddle is like this one", "imaginary_mode_cm-1": "686i", "enthalpy_over_the_free_reactants_at_298_K_kJ_mol": {"ωB97M-V": 51.7, "PW6B95-D3(BJ)": 42.5, "PBE0-D3(BJ)": 30.3, "r²SCAN-D4": 21.5, "range": "30.2 kJ/mol, 83% of their mean size", "signs": "agree"}, "of_which_zero_point_kJ_mol": 1.7, "entropy_at_298_K_J_mol_K": -149.9, "parting": ["Ni–C 2.12 Å, order 0.38; summed over that group's 5 donor atoms, 1.74", "H–Br 1.87 Å, order 0.43"], "forming": ["Ni–Br 3.57 Å, order 0.06", "H–C 1.31 Å, order 0.52"], "charge_on_the_first_reactants_atoms_e": 0.4, "structure_Å": "Ni 0.00 0.00 0.00; C -1.21 -1.52 0.40; H -0.60 -2.01 1.17; H -1.61 -2.14 -0.40; C -1.84 -0.29 0.70; H -2.66 0.08 0.08; C -1.12 0.60 1.53; H -0.50 0.20 2.34; H -1.43 1.64 1.60; C 1.60 -0.77 -1.15; H 1.73 -1.83 -1.39; C 0.89 0.16 -1.92; H 0.35 -0.05 -2.84; C 0.95 1.43 -1.24; H 0.46 2.35 -1.57; C 1.70 1.27 -0.07; H 1.91 2.05 0.66; C 2.19 -0.11 0.03; H 3.21 -0.33 0.34; Br 1.61 -1.55 2.78; H 1.76 -0.68 1.13"}], "lowest_complexes_found": [{"what": "the products' complex", "enthalpy_over_the_free_reactants_at_298_K_kJ_mol": {"ωB97M-V": -55.8, "PW6B95-D3(BJ)": -48.4, "PBE0-D3(BJ)": -57.0, "r²SCAN-D4": -53.6, "range": "8.6 kJ/mol, 16% of their mean size", "signs": "agree"}, "entropy_at_298_K_J_mol_K": -134.9, "parting": ["Ni–C 2.16 Å, order 0.40; summed over that group's 5 donor atoms, 0.80", "H–Br 5.08 Å, order 0.00"], "forming": ["Ni–Br 2.31 Å, order 0.78", "H–C 1.10 Å, order 0.91"], "charge_on_the_first_reactants_atoms_e": 0.28}]}], "rates": {"°C": [100, 200, 300, 400], "log10_rate_constant_cm3_per_molecule_and_s": {"ωB97M-V": [-21.4, -19.7, -18.6, -17.8], "PW6B95-D3(BJ)": [-20.1, -18.7, -17.8, -17.1], "PBE0-D3(BJ)": [-18.4, -17.4, -16.7, -16.2], "r²SCAN-D4": [-17.3, -16.5, -15.9, -15.5], "range": [4.1, 3.2, 2.7, 2.3]}, "ωB97M-V_log10_chance_per_collision": [-11.8, -10.3, -9.2, -8.4], "ωB97M-V_limited_at_300_°C_by": "a saddle", "ωB97M-V_tunnelling_factor_at_the_highest_saddle": [1.4, 1.2, 1.1, 1.1]}, "doubts": ["Some of these results are doubtful; see the notes after them."], "notes_on_the_results": {"doubts": ["CCSD(T) is unsure for Ni(CH2CHCH2)Cp, whose T1 diagnostic is 0.048.", "CCSD(T) is unsure for Ni(CH2CHCH2)Br, whose T1 diagnostic is 0.057."]}, "run_times": ["search over shapes, conformers and spins, with the learned potential OrbMol-v2, 4 runs (2 to 19 atoms): 14 to 191 s each on 4 vCPUs (AMD EPYC, Intel Xeon).", "ωB97X-D3(BJ) relaxations and vibrations, and single points in four functionals, in PySCF, 2 runs (10 to 19 atoms): 1,217 to 1,577 s each on 8 vCPUs (AMD EPYC, Intel Xeon).", "ωB97X-D3(BJ) relaxations and vibrations, and single points in four functionals, in PySCF, 2 runs (2 to 11 atoms): 10 to 154 s each on 4 vCPUs (AMD EPYC).", "search for a reaction's path, with the learned potential OrbMol-v2, 2 runs (21 atoms): 890 to 1,343 s each on 16 vCPUs (AMD EPYC).", "ωB97X-D3(BJ) saddle search and vibrations, and single points in four functionals, in PySCF (21 atoms): 2,033 s on 8 vCPUs (AMD EPYC).", "ωB97X-D3(BJ) relaxation of a complex, its vibrations, and single points in four functionals, in PySCF (21 atoms): 3,868 s on 8 vCPUs (AMD EPYC).", "CCSD(T) in a triple-zeta basis, and MP2 in that and a quadruple-zeta one, in PySCF (19 atoms): 6,221 s on 32 vCPUs (AMD EPYC).", "CCSD(T) in a triple-zeta basis, and MP2 in that and a quadruple-zeta one, in PySCF (2 atoms): 6 s on 4 vCPUs (AMD EPYC).", "CCSD(T) in a triple-zeta basis, and MP2 in that and a quadruple-zeta one, in PySCF (10 atoms): 705 s on 16 vCPUs (AMD EPYC).", "CCSD(T) in a triple-zeta basis, and MP2 in that and a quadruple-zeta one, in PySCF (11 atoms): 295 s on 8 vCPUs (AMD EPYC)."]}